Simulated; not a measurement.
{"series": "Defects on a site of O in rhombohedral LaAlO3, at the charge 0", "what_changes": "the guest", "about": "These values are gathered from the members' own records, and the series may have further members that aren't given here. A pair of members is compared in the methods that have both. The methods disagree on it if two put it in opposite orders, each by more than any stated margin, and it's otherwise too close to tell if one is within that margin. Signs are counted likewise. A percentage is null where the mean size is within the margin. Agreement between methods doesn't show that they're right.", "quantities": [{"quantity": "the relaxation volume, in Å³", "methods_and_checks": ["Plane-wave PAW DFT, from supercells' stresses, with each method on its own lattice. Against measurements, and as a share of their mean size, HSE06 missed the volumes of 12 dopants in Si, Ge, GaAs and diamond by 20% on average, the pressure shifts of 16 levels in Si, Ge, GaAs and InP by 19%, and the traceless dipoles of 6 defects in Si and diamond by 26%, with every clear sign right. Most of those levels' shifts are largely the band's own. No other host was checked, and so no oxide or nitride."], "members": [{"member": "N on a site of O", "HSE06": 2.5, "DD-r²SCAN": 2.5, "r²SCAN": 2.4}, {"member": "a vacancy of O", "HSE06": -1.2, "DD-r²SCAN": -1.2, "r²SCAN": -1.3}], "agreement": {"margin": 0.7, "all methods": {"on_each_member's_sign": {"agree": 2, "disagree": 0}, "on_each_pair's_order": {"agree": 1, "disagree": 0}}, "DD-r²SCAN against HSE06": {"on_each_member's_sign": {"agree": 2, "disagree": 0}, "on_each_pair's_order": {"agree": 1, "disagree": 0}, "mean_difference": 0.0, "mean_absolute_difference_as_percent_of_the_mean_size": 0.0, "mean_absolute_difference_in_changes_between_members_as_percent_of_their_mean_size": 0.0}, "r²SCAN against HSE06": {"on_each_member's_sign": {"agree": 2, "disagree": 0}, "on_each_pair's_order": {"agree": 1, "disagree": 0}, "mean_difference": -0.1, "mean_absolute_difference_as_percent_of_the_mean_size": 5.4, "mean_absolute_difference_in_changes_between_members_as_percent_of_their_mean_size": 0.0}}}]}